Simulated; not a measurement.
{"series": "Adsorption of the radicals CH3, NH2, OH and F on hydroxylated α-Al₂O₃(0001), with 15.3 bridging OH per nm²", "what_changes": "the element", "about": "These values are gathered from the members' own records, and the series may have further members that aren't given here. A pair of members is compared in the methods that have both. The methods disagree on it if two put it in opposite orders, each by more than any stated margin, and it's otherwise too close to tell if one is within that margin. Signs are counted likewise. A percentage is null where the mean size is within the margin. Agreement between methods doesn't show that they're right.", "quantities": [{"quantity": "adsorption energy, in eV", "methods_and_checks": ["Plane-wave PAW DFT, with one adsorbate in a periodic slab's cell. A learned potential proposed the poses, r²SCAN+rVV10 relaxed the best, and the other functionals took its lowest structure, which they relaxed again on metals and left as it was elsewhere, so another form may be lower in them. Each value is for the lowest structure found in which the adsorbate stays whole, counted from the clean slab and the free adsorbate, and is negative for binding. A member that reacted in every start, or in effect in its lowest structure, is missing. Reactions weren't searched for and no barrier was calculated, so a member with no remark on a lower product may be only metastable too. Members can also differ in their cell, as each one's coverage shows, and unlike surfaces in their slab's thickness and in how fully they're ended."], "members": [{"member": "CH3", "note": "0.7 per nm²; no bond to the surface; its class is unchecked against measurements", "r²SCAN+rVV10": -0.22, "rev-vdW-DF2": -0.21, "RPBE-D3": -0.25, "HSE06-D3": -0.23, "ωB97M-V": -0.22}, {"member": "NH2", "note": "0.7 per nm²; hydrogen-bonded; its class is unchecked against measurements", "r²SCAN+rVV10": -0.41, "rev-vdW-DF2": -0.39, "RPBE-D3": -0.38, "HSE06-D3": -0.41, "ωB97M-V": -0.39}, {"member": "OH", "note": "0.7 per nm²; hydrogen-bonded; the search also met a lower product of a reaction, at -1.02 eV in r²SCAN+rVV10; its class is unchecked against measurements", "r²SCAN+rVV10": -0.61, "rev-vdW-DF2": -0.66, "RPBE-D3": -0.57, "HSE06-D3": -0.53, "ωB97M-V": -0.5}, {"member": "F", "note": "0.7 per nm²; F partly bonded to the surface's O at 2.05 Å, hydrogen-bonded; the search also met a lower product of a reaction, at -1.84 eV in r²SCAN+rVV10; its class is unchecked against measurements", "r²SCAN+rVV10": -1.38, "rev-vdW-DF2": -1.71, "RPBE-D3": -1.48, "HSE06-D3": -1.02, "ωB97M-V": -0.89}], "agreement": {"margin": 0.05, "all methods": {"on_each_member's_sign": {"agree": 4, "disagree": 0}, "on_each_pair's_order": {"agree": 6, "disagree": 0}}, "rev-vdW-DF2 against r²SCAN+rVV10": {"on_each_member's_sign": {"agree": 4, "disagree": 0}, "on_each_pair's_order": {"agree": 6, "disagree": 0}, "mean_difference": -0.0875, "mean_absolute_difference_as_percent_of_the_mean_size": 15.6, "mean_absolute_difference_in_changes_between_members_as_percent_of_their_mean_size": 30.2}, "RPBE-D3 against r²SCAN+rVV10": {"on_each_member's_sign": {"agree": 4, "disagree": 0}, "on_each_pair's_order": {"agree": 6, "disagree": 0}, "mean_difference": -0.015, "mean_absolute_difference_as_percent_of_the_mean_size": 7.6, "mean_absolute_difference_in_changes_between_members_as_percent_of_their_mean_size": 13.0}, "HSE06-D3 against r²SCAN+rVV10": {"on_each_member's_sign": {"agree": 4, "disagree": 0}, "on_each_pair's_order": {"agree": 6, "disagree": 0}, "mean_difference": 0.107, "mean_absolute_difference_as_percent_of_the_mean_size": 17.2, "mean_absolute_difference_in_changes_between_members_as_percent_of_their_mean_size": 32.3}, "ωB97M-V against r²SCAN+rVV10": {"on_each_member's_sign": {"agree": 4, "disagree": 0}, "on_each_pair's_order": {"agree": 6, "disagree": 0}, "mean_difference": 0.155, "mean_absolute_difference_as_percent_of_the_mean_size": 23.7, "mean_absolute_difference_in_changes_between_members_as_percent_of_their_mean_size": 42.4}}}]}